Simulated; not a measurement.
{"property": "binding of a point defect to a dislocation", "host": "Ta", "host_structure": "bcc", "dislocation": "1/2⟨111⟩ edge dislocation", "burgers_vector": "1/2⟨111⟩, 2.84 Å long", "line": "⟨112⟩", "glide_plane": "{110}", "defect": "Ta vacancy", "series": ["Substitutes for Ta, and its vacancy, at the 1/2⟨111⟩ edge dislocation in Ta, by defect", "Ta vacancy at the dislocations of Ta, by dislocation", "A vacancy at the 1/2⟨111⟩ edge dislocation in bcc elements, by host"], "definition": "The defect's energy in the perfect crystal less that at its best place found at the core, each over the same cell without it, so that a positive value means attraction. The defect is defined by the atoms added and removed, and may take any shape.", "cell": "A periodic cell of 414 atoms, 8.0 Å long along the line, has two straight dislocations of opposite sign. Each lies 20 Å from the nearest other, and the cell was strained to cancel its mean normal stresses across the line, which leaves shear stresses of up to 0.3 GPa. One dislocation takes the defect.", "method": "Plane-wave PAW DFT in our DFT code, at 0 K, with no vibrations or spin–orbit coupling. Every run has a cutoff of 330 eV (the middle of its fade, and below the program's default for many elements), with our DFT code's larger frozen core for Ta, and Gaussian smearing of 0.25 eV. PBEsol relaxed the structures, at its own lattice. The values in r²SCAN and RPBE are single points on those, scaled to each one's own volume. Each supercell's energy follows our DFT code's search for lower electronic states, magnetic ones included. The reference is a perfect supercell of 216 atoms with the same length along the line. Forces are under 0.02 eV/Å, with the atoms over 11 Å across the line from the defect held, on a 1×1×2 k-mesh that is shifted by a quarter step. Half-shifted meshes of 2×2×8 and 3×3×8 in the two cells, run from the same moments with no new search, change PBEsol's binding by -0.04 eV, which is added to each method's value. They also decide between places within 0.08 eV.", "search": "At the core the learned potential PET-MAD made 47 relaxations, from unlike sites and from random leaps. DFT relaxed 4 structures: the lowest of those and some sites picked for their strain or bonding. The perfect crystal was searched likewise, with 1 in DFT.", "known_errors": "This kind of calculation narrowly missed its check against measurements. r²SCAN gave 9 of 13 bindings within a factor of 1.5 (median error 18%), while H in Al, N in Fe, O in Ta and Ag in Al were 36 to 70% too weak. Differences between like cases had 13 of 16 signs right, but a median error of 53%, where 50% was allowed. That covers only the hosts Al, Fe, Ni, Cu, Ag, Ta and W. In a test with embedded-atom potentials, this cell bound a vacancy 8% more strongly in W and 2% more strongly in Fe than a cell over twice as wide. In 5 DFT repeats, a line at least half as long again changed the binding by 0.015 eV (3%) on average. In 11 random cases, a search twice as wide and from another seed changed none by over 0.03 eV (3%). On nine bindings in Al, Cu, Mo and W, eight of them in smaller cells, r²SCAN in VASP differed by 0.012 eV (2%) on average, and by at most 0.035 eV (9%). On 27 in Al, Nb and Ta it differed by 0.029 eV (4%) on average, and most for Fe, whose moments differed too: by 0.12 eV (14%) in Ta, and by 0.23 eV in Nb, where our DFT code found no binding. In 58 tests of r²SCAN, PBEsol and RPBE on small cells, these settings gave forces within 0.5% of those at 600 eV with the default cores.", "binding_energy_eV": {"PBEsol": 1.98, "r²SCAN": 1.96, "RPBE": 1.8}, "agreement": "All find attraction. They span 0.18 eV, or 9% of their mean size.", "second_code": {"about": "r²SCAN single points on the same structures and k-points, in VASP at 520 eV with its own PAW files and from the same starting moments, without the finer meshes' correction.", "binding_eV": {"VASP": 2.02, "our DFT code": 2.01}}, "by_place": {"about": "PBEsol's binding at each unlike place that it relaxed, on the relaxations' mesh, plus the finer meshes' change of the best place's binding. So the other rows can be 0.1 eV off. A vacancy that hopped has no volume here.", "columns": ["x from the core's middle (Å)", "y", "the clean site's volume (% over the crystal's)", "nearest atoms", "binding (eV)"], "rows": [[0.0, -0.6, null, "8 Ta at 1.87–2.80 Å from the defect's middle", 1.98], [1.7, -0.6, null, "9 Ta at 1.73–3.18 Å from the defect's middle", 1.96], [-1.7, -0.6, -3.3, "9 Ta at 1.73–3.18 Å from the defect's middle", 1.96], [-14.5, 0.0, -0.3, "8 Ta at 2.67–2.72 Å from the defect's middle", 0.05, "between the dislocations"]]}, "structures_in_PBEsol": {"about": "Of the main states. Atoms are given in Å from the middle of the defect, with z along the line, and at the core y normal to {110}. The crystal's nearest neighbours are 2.84 Å apart.", "clean_core": {"atoms_unlike_the_crystal's_by_common_neighbour_analysis_in_8.04_ang_of_line": {"other": 13}}, "at_the_core": {"ang_from_the_core's_middle": 0.7, "side": "the extra half-plane's (compressed)", "nearest_atoms": "8 Ta at 1.87–2.80 Å from the defect's middle", "moment_added_to_the_cell_muB": 0.0, "atoms": ["Ta 1.87 0.13 0.01", "Ta -1.90 0.13 0.00", "Ta -0.78 -0.07 -2.62", "Ta 0.78 -0.08 2.63", "Ta -0.47 2.36 -1.31", "Ta 0.45 2.36 1.33", "Ta -0.83 -2.32 1.31", "Ta 0.82 -2.33 -1.30", "Ta 1.76 0.02 -2.72", "Ta -1.76 0.03 2.72", "Ta 1.82 -2.42 1.36", "Ta -1.83 -2.42 -1.36", "Ta 2.64 2.47 -1.33", "Ta -2.66 2.48 1.34"]}, "in_the_perfect_crystal": {"nearest_atoms": "14 Ta at 2.70–3.37 Å from the defect's middle", "ang_off_its_site": 0.0, "host_atoms_that_moved_over_0.3_bonds": 0, "moment_added_to_the_cell_muB": 0.0, "atoms": ["Ta 0.90 -2.20 -1.29", "Ta -0.90 2.20 1.29", "Ta 2.71 0.00 -0.02", "Ta -2.71 0.00 0.02", "Ta -0.90 -2.20 1.29", "Ta 0.90 2.20 -1.29", "Ta 0.90 0.00 2.56", "Ta -0.90 0.00 -2.56", "Ta -1.93 -2.36 -1.36", "Ta 1.93 2.36 1.36", "Ta 1.93 -2.36 1.37", "Ta -1.93 2.36 -1.37", "Ta 1.93 0.00 -2.77", "Ta -1.93 0.00 2.77"]}}, "run_times": ["PBEsol relaxation of the host alone in the dipole's cell, with a search for lower electronic states, in our DFT code (414 atoms): 88 s on one H200.", "a search of a defect's sites and shapes, with the learned potential PET-MAD, 2 runs (216 to 414 atoms): 76 to 148 s each on 16 vCPUs (AMD EPYC, Intel Xeon).", "PBEsol relaxation of the defect in the dipole's cell, with a search for lower electronic states, in our DFT code, 4 runs (413 atoms): 82 to 93 s each on one H100.", "PBEsol single point of the host alone in the dipole's cell, on a finer mesh, in our DFT code (414 atoms): 34 s on one H100.", "PBEsol single point of the defect in the dipole's cell, on a finer mesh, in our DFT code, 3 runs (413 atoms): 33 to 49 s each on one H100.", "r²SCAN single point of the defect in the dipole's cell, with a search for lower electronic states, in our DFT code (413 atoms): 125 s on one H100.", "r²SCAN single point of the host alone in the dipole's cell, with a search for lower electronic states, in our DFT code (414 atoms): 118 s on one H100.", "RPBE single point of the defect in the dipole's cell, with a search for lower electronic states, in our DFT code (413 atoms): 72 s on one H100.", "RPBE single point of the host alone in the dipole's cell, with a search for lower electronic states, in our DFT code (414 atoms): 64 s on one H200.", "PBEsol relaxation of the host alone in the perfect supercell, with a search for lower electronic states, in our DFT code (216 atoms): 687 s on 16 vCPUs (AMD EPYC).", "PBEsol relaxation of the defect in the perfect supercell, with a search for lower electronic states, in our DFT code (215 atoms): 51 s on one H100.", "PBEsol single point of the host alone in the perfect supercell, on a finer mesh, in our DFT code (216 atoms): 20 s on one H200.", "PBEsol single point of the defect in the perfect supercell, on a finer mesh, in our DFT code (215 atoms): 22 s on one H100.", "r²SCAN single point of the defect in the perfect supercell, with a search for lower electronic states, in our DFT code (215 atoms): 41 s on one H100.", "r²SCAN single point of the host alone in the perfect supercell, with a search for lower electronic states, in our DFT code (216 atoms): 1,145 s on 16 vCPUs (AMD EPYC).", "RPBE single point of the defect in the perfect supercell, with a search for lower electronic states, in our DFT code (215 atoms): 30 s on one H100.", "RPBE single point of the host alone in the perfect supercell, with a search for lower electronic states, in our DFT code (216 atoms): 814 s on 16 vCPUs (AMD EPYC)."]}